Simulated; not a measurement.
{"formula": "Sr3PoO6", "space_group": "P2_1/c", "property": "band gap", "method": {"name": "HSE06, without phonons or spin–orbit coupling, but for the values that name the coupling", "program": "dft", "known_error": "In our tests on 150 semiconductors to which it gave 1 to 4 eV, HSE06 missed the measured gap by 0.3 eV on average, and was up to about 1 eV too narrow in ionic ones."}, "notes": ["The change that spin–orbit coupling makes to the gap is from HSE06 made self-consistent with it.", "Coordinates of k are in the reciprocal axes of the conventional cell.", "The remaining notes are on the crystal's structure and ground state.", "Nearly all the compounds of Po from which the hull is built are copies of like elements' compounds, so a missing competing phase is likelier than usual."], "structure": {"cell": {"a": 5.957, "b": 6.194, "c": 10.427, "beta": 124.99}, "sites": [["Sr", "2a", 0, 0, 0], ["Sr", "4e", 0.2607, 0.0509, 0.746], ["Po", "2d", 0.5, 0, 0.5], ["O", "4e", 0.166, 0.0531, 0.2754], ["O", "4e", 0.2695, 0.6798, 0.0482], ["O", "4e", 0.3956, 0.2282, 0.0682]], "relaxed_in": "r²SCAN", "starting_structure": "a guess, made by putting other elements into another crystal's structure, with its cell estimated from like compounds, by learned potentials and a fit to DFT's volumes"}, "values": {"band_gap_eV": 3.49, "gap_type": "indirect", "valence_top_at": "zone-boundary point k = (0, 0.5, 0.5)", "conduction_bottom_at": "Γ", "least_direct_gap_eV": 3.75, "least_direct_gap_at": "Γ", "band_gap_with_spin_orbit_eV": 3.53, "least_direct_gap_with_spin_orbit_eV": 3.79}, "ground_state": {"method": "r²SCAN", "program": "dft", "energy_above_hull_meV_per_atom": 0, "band_gap_eV": 2.42, "band_gap_with_spin_orbit_eV": 2.46, "magnetic_order": "none"}, "run_times": {"this_property": ["HSE06 single point with band energies, 2 runs (20 atoms): 18 s (12 k-points, bands at 1 k-point) and 39 s (36 k-points, bands at 9 k-points) on 16 vCPUs (Intel Xeon).", "HSE06+SOC single point with band energies (20 atoms, 12 k-points, bands at 1 k-point): 3.1 min on 32 vCPUs (Intel Xeon).", "Together these used 1.9 vCPU-hours."]}}